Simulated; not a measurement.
{"material": "Pnma Ni₂Si(101) on R-3 CaSnO₃(10-14)", "family": "metals on semiconductors and insulators", "design": {"substrate": "CaSnO3 R-3", "film": "Ni2Si", "fit": 1}, "method": "One abrupt interface between two stoichiometric slabs in vacuum, at 0 K, with the film strained to the substrate. Indices are on the axes of each space group's standard setting. Each crystal was relaxed beforehand in r²SCAN+rVV10 in VASP. The learned potential PET-MAD ranked its faces and endings, and with D3 chose the arrangement, and but for magnetic metals and some other magnets set the film's thinning and inner displacements and each slab's far face, which DFT holds as they are. r²SCAN+rVV10 in our DFT code (PAW, 480 eV, dipole correction) relaxed up to 6 Å on each side of the interface, and the same atoms of each slab alone, for up to three pairs of endings. The values are those of the pair with the highest work of separation less the cost of its two cuts, which is the potential's less what the bare slabs gain in DFT. Band edges are those of the unstrained bulk crystals in HSE06, plus any spin–orbit shift from r²SCAN in VASP, lined up by the atoms' potentials in each slab's middle, and followed to the interface along any field there.", "check_against_measurements": {"summary": "The barriers were compared with published measurements on 249 pairs, whatever face was measured and with a pair's two barriers related by its measured gap, and were 0.45 eV off for electrons and 0.53 for holes (root mean square), with the largest misses on wide gaps. Their differences between two substrates under one metal beat predicting none, though for electrons only narrowly without the gaps of over 5 eV, but those between two metals on one substrate didn't: they were 0.44 eV off against 0.38, though 70% of those measured at 0.2 eV or more had the right sign. The works were compared with those of 62 pairs, mostly from liquid drops on ceramics or glass and then raised by 28% (the median by which the solid metals' calculated surface energies exceed their liquids' measured surface tensions), and were 0.76 J/m² too high on average, most of all on nitrides, SiC and diamond, and their differences were worse than predicting none (1.04 against 0.54 J/m²). The dipole is unchecked. Where two metals' barriers were calculated to differ by 0.65 eV or more, the measured difference was typically a third of that, so a ranking of metals is the calculation's, and may not hold in real contacts. The 25 electron barriers that were calculated at 0.6 eV or less, with 1.5 eV or more for holes, were 0.5 eV too low on average. About a fifth of the library was added after this comparison: most of its magnets, ordered alloys and semimetals, every crystal of over 24 atoms, and those with Pr, Nd or a noble gas. Eleven electron barriers with those metals, seven of them Cr's, were then 0.77 eV off, or 0.43 without Cr on BN, which was 2.2 eV too low. Three more were stopped unfinished.", "properties": {"electron barrier": {"bar": "missed, with an error in a change of substrate of 0.63 eV, against a bar of 0.40 and 1.31 for predicting no change", "least_change_taken_as_resolved": "0.65 eV"}, "hole barrier": {"bar": "missed, with an error in a change of substrate of 0.80 eV, against a bar of 0.40 and 1.71 for predicting no change", "least_change_taken_as_resolved": "0.8 eV"}}, "failed": {"a barrier's change between two metals on one substrate": "an error of 0.44 eV, against a bar of 0.40 and 0.38 for predicting no change", "work of separation": "an error in a change of 1.04 J/m², against a bar of 0.45 and 0.54 for predicting no change"}}, "known_limit": "Against measurements of liquid metals on crystals with a gap, this method's works of separation did worse than predicting no change. They are those of ideal, clean faces, and can be many times the measured ones, above all on diamond, SiC and nitrides. Our DFT code often warns that a k-mesh, which is shifted off Γ, lacks the crystal's symmetry. For 107 bulk crystals with that warning, the HSE06 gaps were within 0.1 eV of VASP's. Its effect on the slabs is untested.", "warnings": ["Nothing tests how far the two crystals would react in time, or whether this interface could be grown. Other faces, endings or oxygen contents can give very different values."], "substrate": {"formula": "CaSnO3", "space_group": "R-3", "lattice_lengths_A": [5.504, 5.504, 15.254], "face": "(10-14)", "cells_in_the_ending": 1, "outer_planes_before_relaxing": "O, SnO₂ at 0.8 Å, Ca at 1.1 Å, CaSn at 1.5 Å", "on_the_relaxed_bare_face": "each element's outermost atom lies at a depth of 0.0 Å for O, 1.0 Å for Sn and 1.1 Å for Ca", "hse06_gap_eV": 4.8, "r2scan_rvv10_gap_without_spin_orbit_coupling_eV": 3.74, "spin_orbit_coupling_included": true, "bare_ionisation_energy_eV": 7.89, "bare_electron_affinity_eV": 3.09}, "film": {"formula": "Ni2Si", "space_group": "Pnma", "lattice_lengths_A": [4.913, 3.698, 6.996], "face": "(101)", "cells_in_the_ending": 1, "outer_planes_before_relaxing": "NiSi, Ni₂Si at 0.7 Å, Ni at 1.2 Å, NiSi at 2.2 Å", "on_the_relaxed_bare_face": "each element's outermost atom lies at a depth of 0.0 Å for Si and 0.2 Å for Ni", "note": "The lattice lengths are the unstrained crystal's, and the bare levels the strained film's.", "bare_work_function_eV": 5.07}, "fit": "3 cells of Ni₂Si(101) on 2 of CaSnO₃(10-14), with [10-1] along [20-2-1], in 89.6 Å² and 248 atoms; the film is strained by −0.8% and −4.8% in the plane and +4.0% along its normal", "values": {"electron_barrier_eV": 0.94, "hole_barrier_eV": 3.86, "work_of_separation_J_per_m2": 1.69, "shortest_distance_across_A": 1.63, "interface_dipole_eV": 1.04}, "standard_errors": {"work_of_separation_J_per_m2": 0.03, "electron_barrier_eV": 0.01, "hole_barrier_eV": 0.01, "interface_dipole_eV": 0.02, "shortest_distance_across_A": 0.01}, "definitions": {"electron_barrier_eV": "The substrate's conduction edge less the Fermi level.", "hole_barrier_eV": "The Fermi level less the substrate's valence edge.", "work_of_separation_J_per_m2": "The energy to part the interface into two relaxed slabs, with the film still strained.", "shortest_distance_across_A": "The shortest distance between an atom of the substrate and one of the film.", "interface_dipole_eV": "How far joining raises the film's levels against the substrate's, from where a common vacuum level puts them.", "standard_errors": "Rough allowances for tied endings, a field in a slab, charge in r²SCAN's bands or a semimetal's gap on the k-mesh. They aren't statistical, and leave out the method's own error."}, "search": ["the learned potential PET-MAD, with D3's dispersion, relaxed 48 placings of 3 pairs of endings, and has a work of separation of 1.86 J/m² for this one", "CaSnO₃ ends, before relaxing and in one cell of its face, in O, SnO₂ at 0.8 Å, Ca at 1.1 Å, CaSn at 1.5 Å", "Ni₂Si ends, before relaxing and in one cell of its face, in NiSi, Ni₂Si at 0.7 Å, Ni at 1.2 Å, NiSi at 2.2 Å"], "other_endings": ["in the same DFT with Ni₂Si ending in NiSi, Ni₂ at 0.5 Å, NiSi at 1.0 Å, NiSi at 2.1 Å, which ranks 0.03 J/m² behind: electron barrier 0.92 eV, hole barrier 3.88 eV, dipole +1.00 eV and work of separation 1.74 J/m², with a bare work function of 5.01 eV for Ni₂Si and Si–O nearest across (its joined cell's furthest atom, of O, moved 1.12 Å)", "in the same DFT with Ni₂Si ending in Ni₂Si, NiSi at 0.8 Å, NiSi at 1.8 Å, Ni₂Si at 2.4 Å, which ranks 0.35 J/m² behind: electron barrier 1.06 eV, hole barrier 3.75 eV, dipole +0.81 eV and work of separation 1.59 J/m², with a bare work function of 4.95 eV for Ni₂Si and Si–O nearest across (its joined cell's furthest atom, of O, moved 1.47 Å; less sure, for a rearranged joined cell)", "another pair of endings ties with the first, in this ranking or in the potential's alone, so its values could have come first"], "bonding": "shortest distance across 1.63 Å (Si–O, the film's atom first); contacts within 1.17 times their covalent radii and 0.7 Å of both atoms' shortest: Si–O 4.5 per nm² at 1.63–1.80 Å, Ni–O 3.3 per nm² at 2.02–2.13 Å, Ni–Sn 2.2 per nm² at 2.45–2.67 Å, Ni–Ca 3.3 per nm² at 3.07–3.49 Å", "structure": {"cell_A": [[0.0, 8.139, 0.0], [-11.007, 0.0, 0.0], [0.0, 0.0, 46.08]], "symbols": "O O O Sn Ca Ca Sn O O O O O O Sn Ca Ca Sn O O O O O O Sn Ca Ca Sn O O O O O O Sn Ca Ca Sn O O O O O O Sn Ca Ca Sn O O O O O O Sn Ca Ca Sn O O O O O O Sn Ca Ca Sn O O O O O O Sn Ca Ca Sn O O O O O O Sn Ca Ca Sn O O O O O O Sn Ca Ca Sn O O O O O O Sn Ca Ca Sn O O O O O O Sn Ca Ca Sn O O O O O O Sn Ca Ca Sn O O O O O O Sn Ca Ca Sn O O O Si Ni Ni Ni Si Ni Ni Si Ni Ni Ni Si Si Ni Ni Ni Si Ni Ni Si Ni Ni Ni Si Si Ni Ni Ni Si Ni Ni Si Ni Ni Ni Si Si Ni Ni Ni Si Ni Ni Si Ni Ni Ni Si Si Ni Ni Ni Si Ni Ni Si Ni Ni Ni Si Si Ni Ni Ni Si Ni Ni Si Ni Ni Ni Si Si Ni Ni Ni Si Ni Ni Si Ni Ni Ni Si Si Ni Ni Ni Si Ni Ni Si Ni Ni Ni Si Si Ni Ni Ni Si Ni Ni Si Ni Ni Ni Si", "substrate_atoms": 140, "positions_from_the_learned_potential_A": [[-1.67, 0.21, 6.55], [-0.44, 5.6, 7.18], [-4.59, 1.28, 7.26], [-5.58, 7.57, 7.52], [-5.52, 3.33, 7.63], [-2.59, 5.33, 7.94], [-2.77, 0.9, 8.07], [-3.75, 7.17, 8.41], [-2.14, 2.91, 8.27], [-1.17, 8.09, 9.17], [-4.38, 4.16, 9.4], [-3.41, 1.3, 10.08], [-1.8, 5.09, 10.13], [-2.76, 3.21, 10.34], [-2.77, 7.13, 10.61], [-5.49, 0.78, 10.88], [-11.0, 4.69, 11.05], [-0.96, 2.82, 11.26], [-4.84, 6.6, 11.37], [-3.88, 3.71, 12.01], [-1.63, 7.91, 12.4], [-0.67, 5.01, 13.05], [-4.54, 0.67, 13.12], [-5.5, 6.93, 13.35], [-5.5, 2.7, 13.54], [-2.75, 4.5, 13.85], [-2.75, 0.27, 14.04], [-3.71, 6.53, 14.27], [-2.09, 2.19, 14.33], [-1.12, 7.43, 14.99], [-4.38, 3.49, 15.37], [-3.42, 0.59, 16.03], [-1.79, 4.39, 16.09], [-2.75, 2.51, 16.32], [-2.75, 6.43, 16.52], [-5.5, 0.08, 16.82], [-0.0, 3.99, 17.02], [-0.96, 2.11, 17.25], [-4.84, 5.91, 17.31], [-3.88, 3.01, 17.97], [-1.63, 7.21, 18.35], [-0.67, 4.31, 19.01], [-4.54, 8.11, 19.07], [-5.5, 6.23, 19.3], [-5.5, 2.01, 19.5], [-2.75, 3.8, 19.8], [-2.75, 7.71, 20.0], [-3.71, 5.83, 20.23], [-2.09, 1.5, 20.29], [-1.12, 6.73, 20.95], [-4.38, 2.8, 21.33], [-3.39, 8.02, 21.99], [-1.81, 3.7, 22.05], [-2.73, 1.81, 22.27], [-2.73, 5.74, 22.48], [-5.48, 7.54, 22.7], [-0.01, 3.32, 22.96], [-0.93, 1.45, 23.22], [-4.83, 5.18, 23.17], [-3.9, 2.16, 23.92], [-1.79, 6.67, 24.4], [-0.76, 3.65, 24.92], [-4.62, 7.39, 24.95], [-5.4, 5.47, 25.1], [-5.78, 1.24, 25.46], [-2.66, 2.79, 25.68], [-2.86, 7.45, 26.06], [-3.65, 4.83, 26.08], [-1.63, 0.89, 26.29], [-1.48, 5.9, 26.93], [-7.18, 0.21, 6.55], [-5.94, 5.6, 7.18], [-10.1, 1.28, 7.26], [-0.08, 7.57, 7.52], [-0.02, 3.33, 7.63], [-8.09, 5.33, 7.94], [-8.28, 0.9, 8.07], [-9.25, 7.17, 8.41], [-7.64, 2.91, 8.27], [-6.68, 8.09, 9.17], [-9.88, 4.16, 9.4], [-8.92, 1.3, 10.08], [-7.3, 5.09, 10.13], [-8.26, 3.21, 10.34], [-8.27, 7.13, 10.61], [-11.0, 0.78, 10.88], [-5.5, 4.69, 11.05], [-6.46, 2.82, 11.26], [-10.35, 6.6, 11.37], [-9.38, 3.71, 12.01], [-7.13, 7.91, 12.4], [-6.17, 5.01, 13.05], [-10.05, 0.67, 13.12], [-11.01, 6.93, 13.35], [-11.01, 2.7, 13.54], [-8.26, 4.5, 13.85], [-8.26, 0.27, 14.04], [-9.22, 6.53, 14.27], [-7.59, 2.19, 14.33], [-6.63, 7.43, 14.99], [-9.88, 3.49, 15.37], [-8.92, 0.59, 16.03], [-7.29, 4.39, 16.09], [-8.26, 2.51, 16.32], [-8.26, 6.43, 16.52], [-11.01, 0.08, 16.82], [-5.5, 3.99, 17.02], [-6.47, 2.11, 17.25], [-10.34, 5.91, 17.31], [-9.38, 3.01, 17.97], [-7.13, 7.21, 18.35], [-6.17, 4.31, 19.01], [-10.05, 8.11, 19.07], [-11.01, 6.23, 19.3], [-11.01, 2.01, 19.5], [-8.26, 3.8, 19.8], [-8.26, 7.71, 20.0], [-9.22, 5.83, 20.23], [-7.59, 1.5, 20.29], [-6.63, 6.73, 20.95], [-9.88, 2.8, 21.33], [-8.94, 8.05, 22.02], [-7.29, 3.7, 22.05], [-8.27, 1.84, 22.29], [-8.29, 5.74, 22.5], [-0.03, 7.59, 22.76], [-5.5, 3.21, 22.93], [-6.49, 1.36, 23.18], [-10.45, 5.28, 23.26], [-9.32, 2.53, 23.94], [-7.17, 6.49, 24.41], [-6.09, 3.52, 24.87], [-10.12, 7.35, 25.05], [-0.24, 5.59, 25.18], [-10.58, 1.41, 25.55], [-8.08, 3.43, 25.92], [-8.31, 7.2, 26.02], [-9.77, 4.9, 26.41], [-8.01, 1.13, 26.03], [-6.58, 5.3, 26.69], [-0.7, 2.57, 39.53], [-2.53, 1.01, 39.27], [-0.7, 4.8, 38.87], [-2.53, 6.6, 38.98], [-0.7, 7.84, 38.95], [-2.54, 3.17, 38.32], [-0.7, 1.56, 37.45], [-2.53, 5.14, 37.3], [-0.7, 6.44, 37.04], [-2.54, 8.14, 36.98], [-0.7, 3.91, 36.53], [-2.54, 2.21, 36.23], [-0.7, 8.11, 35.53], [-2.54, 6.42, 35.24], [-0.7, 2.18, 34.78], [-2.54, 3.96, 34.8], [-0.7, 5.25, 34.6], [-2.54, 0.58, 34.28], [-0.7, 7.18, 33.4], [-2.54, 2.51, 33.04], [-0.69, 3.82, 32.87], [-2.53, 5.58, 32.86], [-0.75, 1.31, 32.42], [-2.52, 7.76, 32.1], [-0.7, 5.56, 31.38], [-2.5, 3.84, 31.13], [-0.7, 7.84, 30.57], [-2.58, 1.39, 30.66], [-0.72, 2.49, 30.16], [-2.51, 6.09, 30.12], [-0.69, 4.53, 29.32], [-2.53, 8.0, 29.01], [-1.01, 1.22, 28.2], [-2.6, 3.1, 28.76], [-0.55, 6.77, 28.43], [-2.9, 5.05, 27.62], [-4.37, 2.57, 39.53], [-6.2, 1.01, 39.27], [-4.37, 4.8, 38.87], [-6.2, 6.6, 38.98], [-4.37, 7.84, 38.95], [-6.2, 3.17, 38.32], [-4.37, 1.56, 37.45], [-6.2, 5.14, 37.3], [-4.37, 6.44, 37.04], [-6.2, 8.14, 36.98], [-4.37, 3.91, 36.53], [-6.2, 2.21, 36.23], [-4.37, 8.11, 35.53], [-6.21, 6.42, 35.24], [-4.37, 2.18, 34.78], [-6.2, 3.96, 34.8], [-4.37, 5.25, 34.6], [-6.2, 0.58, 34.28], [-4.37, 7.18, 33.39], [-6.2, 2.51, 33.01], [-4.38, 3.81, 32.84], [-6.21, 5.58, 32.86], [-4.35, 1.31, 32.45], [-6.23, 7.75, 32.13], [-4.38, 5.57, 31.4], [-6.26, 3.87, 31.08], [-4.36, 7.75, 30.66], [-6.14, 1.35, 30.74], [-4.37, 2.66, 30.33], [-6.24, 6.25, 30.09], [-4.39, 4.64, 29.31], [-6.21, 0.03, 28.77], [-4.3, 1.21, 28.57], [-6.19, 2.82, 28.77], [-4.28, 6.86, 28.29], [-6.26, 4.99, 28.25], [-8.04, 2.57, 39.53], [-9.87, 1.01, 39.27], [-8.04, 4.8, 38.87], [-9.87, 6.6, 38.98], [-8.04, 7.84, 38.95], [-9.87, 3.17, 38.32], [-8.04, 1.56, 37.45], [-9.87, 5.14, 37.3], [-8.04, 6.44, 37.04], [-9.87, 8.14, 36.98], [-8.04, 3.91, 36.53], [-9.87, 2.21, 36.23], [-8.04, 8.11, 35.53], [-9.88, 6.42, 35.24], [-8.04, 2.18, 34.78], [-9.87, 3.96, 34.8], [-8.04, 5.25, 34.6], [-9.87, 0.58, 34.28], [-8.04, 7.17, 33.42], [-9.88, 2.49, 33.02], [-8.05, 3.83, 32.85], [-9.88, 5.57, 32.85], [-8.02, 1.3, 32.44], [-9.86, 7.74, 32.13], [-8.04, 5.63, 31.41], [-9.87, 3.84, 31.09], [-8.04, 7.92, 30.54], [-9.89, 1.38, 30.83], [-8.03, 2.4, 30.14], [-9.87, 6.23, 30.19], [-8.1, 4.5, 29.38], [-9.99, 0.25, 28.79], [-8.02, 1.2, 28.11], [-9.9, 2.78, 28.78], [-8.26, 6.84, 28.42], [-9.85, 5.02, 28.1]], "relaxed_positions_A": [[-1.67, 0.21, 6.55], [-0.44, 5.6, 7.18], [-4.59, 1.28, 7.26], [-5.58, 7.57, 7.52], [-5.52, 3.33, 7.63], [-2.59, 5.33, 7.94], [-2.77, 0.9, 8.07], [-3.75, 7.17, 8.41], [-2.14, 2.91, 8.27], [-1.17, 8.09, 9.17], [-4.38, 4.16, 9.4], [-3.41, 1.3, 10.08], [-1.8, 5.09, 10.13], [-2.76, 3.21, 10.34], [-2.77, 7.13, 10.61], [-5.49, 0.78, 10.88], [-11.0, 4.69, 11.05], [-0.96, 2.82, 11.26], [-4.84, 6.6, 11.37], [-3.88, 3.71, 12.01], [-1.63, 7.91, 12.4], [-0.67, 5.01, 13.05], [-4.54, 0.67, 13.12], [-5.5, 6.93, 13.35], [-5.5, 2.7, 13.54], [-2.75, 4.5, 13.85], [-2.75, 0.27, 14.04], [-3.71, 6.53, 14.27], [-2.09, 2.19, 14.33], [-1.12, 7.43, 14.99], [-4.38, 3.49, 15.37], [-3.42, 0.59, 16.03], [-1.79, 4.39, 16.09], [-2.75, 2.51, 16.32], [-2.75, 6.43, 16.52], [-5.5, 0.08, 16.82], [0.0, 3.99, 17.02], [-0.96, 2.11, 17.25], [-4.84, 5.91, 17.31], [-3.88, 3.01, 17.97], [-1.63, 7.21, 18.35], [-0.67, 4.31, 19.01], [-4.54, 8.11, 19.07], [-5.5, 6.23, 19.3], [-5.5, 2.01, 19.5], [-2.75, 3.8, 19.8], [-2.75, 7.71, 20.0], [-3.71, 5.83, 20.23], [-2.09, 1.5, 20.29], [-1.12, 6.73, 20.95], [-4.38, 2.8, 21.33], [-3.4, 8.03, 21.97], [-1.81, 3.7, 22.03], [-2.73, 1.81, 22.27], [-2.73, 5.74, 22.5], [-5.49, 7.53, 22.72], [-0.02, 3.32, 22.96], [-0.92, 1.45, 23.18], [-4.84, 5.18, 23.17], [-3.9, 2.18, 23.91], [-1.79, 6.67, 24.38], [-0.78, 3.64, 24.89], [-4.64, 7.4, 24.94], [-5.39, 5.47, 25.11], [-5.77, 1.25, 25.47], [-2.67, 2.81, 25.71], [-2.87, 7.43, 26.07], [-3.61, 4.86, 26.04], [-1.66, 0.9, 26.23], [-1.46, 5.93, 26.92], [-7.18, 0.21, 6.55], [-5.94, 5.6, 7.18], [-10.1, 1.28, 7.26], [-0.08, 7.57, 7.52], [-0.02, 3.33, 7.63], [-8.09, 5.33, 7.94], [-8.28, 0.9, 8.07], [-9.25, 7.17, 8.41], [-7.64, 2.91, 8.27], [-6.68, 8.09, 9.17], [-9.88, 4.16, 9.4], [-8.92, 1.3, 10.08], [-7.3, 5.09, 10.13], [-8.26, 3.21, 10.34], [-8.27, 7.13, 10.61], [-11.0, 0.78, 10.88], [-5.5, 4.69, 11.05], [-6.46, 2.82, 11.26], [-10.35, 6.6, 11.37], [-9.38, 3.71, 12.01], [-7.13, 7.91, 12.4], [-6.17, 5.01, 13.05], [-10.05, 0.67, 13.12], [-11.01, 6.93, 13.35], [-11.01, 2.7, 13.54], [-8.26, 4.5, 13.85], [-8.26, 0.27, 14.04], [-9.22, 6.53, 14.27], [-7.59, 2.19, 14.33], [-6.63, 7.43, 14.99], [-9.88, 3.49, 15.37], [-8.92, 0.59, 16.03], [-7.29, 4.39, 16.09], [-8.26, 2.51, 16.32], [-8.26, 6.43, 16.52], [-11.01, 0.08, 16.82], [-5.5, 3.99, 17.02], [-6.47, 2.11, 17.25], [-10.34, 5.91, 17.31], [-9.38, 3.01, 17.97], [-7.13, 7.21, 18.35], [-6.17, 4.31, 19.01], [-10.05, 8.11, 19.07], [-11.01, 6.23, 19.3], [-11.01, 2.01, 19.5], [-8.26, 3.8, 19.8], [-8.26, 7.71, 20.0], [-9.22, 5.83, 20.23], [-7.59, 1.5, 20.29], [-6.63, 6.73, 20.95], [-9.88, 2.8, 21.33], [-8.94, 8.05, 22.0], [-7.29, 3.7, 22.03], [-8.28, 1.84, 22.29], [-8.29, 5.74, 22.51], [-0.03, 7.57, 22.78], [-5.5, 3.22, 22.93], [-6.49, 1.36, 23.15], [-10.45, 5.28, 23.25], [-9.33, 2.54, 23.93], [-7.18, 6.47, 24.42], [-6.09, 3.52, 24.86], [-10.13, 7.35, 25.05], [-0.25, 5.59, 25.19], [-10.61, 1.41, 25.55], [-8.09, 3.42, 25.89], [-8.31, 7.21, 26.03], [-9.77, 4.9, 26.4], [-8.0, 1.14, 25.98], [-6.6, 5.27, 26.68], [-0.68, 2.61, 39.59], [-2.52, 1.05, 39.34], [-0.68, 4.83, 38.93], [-2.52, 6.64, 39.04], [-0.68, 7.88, 39.01], [-2.52, 3.21, 38.39], [-0.68, 1.6, 37.51], [-2.52, 5.18, 37.37], [-0.68, 6.48, 37.1], [-2.52, 8.17, 37.04], [-0.68, 3.95, 36.59], [-2.52, 2.25, 36.3], [-0.68, 8.15, 35.59], [-2.52, 6.46, 35.3], [-0.68, 2.22, 34.84], [-2.52, 4.0, 34.86], [-0.68, 5.29, 34.66], [-2.52, 0.62, 34.34], [-0.69, 7.23, 33.46], [-2.52, 2.55, 33.14], [-0.67, 3.86, 32.95], [-2.52, 5.63, 32.9], [-0.75, 1.38, 32.42], [-2.51, 7.83, 32.17], [-0.69, 5.52, 31.41], [-2.48, 3.8, 31.2], [-0.7, 7.79, 30.65], [-2.57, 1.36, 30.63], [-0.71, 2.45, 30.13], [-2.5, 6.05, 30.14], [-0.64, 4.53, 29.37], [-2.49, 7.96, 29.03], [-1.07, 1.26, 28.16], [-2.57, 3.16, 28.76], [-0.49, 6.8, 28.46], [-2.89, 5.07, 27.61], [-4.35, 2.61, 39.59], [-6.19, 1.05, 39.34], [-4.35, 4.83, 38.93], [-6.18, 6.64, 39.04], [-4.35, 7.88, 39.01], [-6.19, 3.21, 38.39], [-4.35, 1.6, 37.51], [-6.19, 5.18, 37.37], [-4.35, 6.48, 37.1], [-6.19, 8.17, 37.04], [-4.35, 3.95, 36.59], [-6.19, 2.25, 36.3], [-4.35, 8.15, 35.59], [-6.19, 6.46, 35.3], [-4.35, 2.22, 34.84], [-6.19, 4.0, 34.86], [-4.35, 5.29, 34.66], [-6.19, 0.62, 34.34], [-4.35, 7.24, 33.44], [-6.18, 2.55, 33.12], [-4.36, 3.86, 32.93], [-6.19, 5.63, 32.89], [-4.33, 1.38, 32.42], [-6.2, 7.81, 32.2], [-4.36, 5.51, 31.41], [-6.24, 3.82, 31.16], [-4.33, 7.7, 30.71], [-6.11, 1.3, 30.69], [-4.35, 2.66, 30.28], [-6.23, 6.24, 30.11], [-4.4, 4.66, 29.31], [-6.2, 0.01, 28.79], [-4.27, 1.19, 28.57], [-6.17, 2.85, 28.79], [-4.25, 6.86, 28.28], [-6.28, 5.0, 28.26], [-8.02, 2.61, 39.59], [-9.86, 1.05, 39.34], [-8.02, 4.83, 38.93], [-9.85, 6.64, 39.04], [-8.02, 7.88, 39.01], [-9.86, 3.21, 38.39], [-8.02, 1.6, 37.51], [-9.86, 5.18, 37.37], [-8.02, 6.48, 37.1], [-9.86, 8.17, 37.04], [-8.02, 3.95, 36.59], [-9.86, 2.25, 36.3], [-8.02, 8.15, 35.59], [-9.86, 6.46, 35.3], [-8.02, 2.22, 34.84], [-9.86, 4.0, 34.86], [-8.02, 5.29, 34.66], [-9.86, 0.62, 34.34], [-8.03, 7.23, 33.46], [-9.86, 2.52, 33.11], [-8.03, 3.87, 32.95], [-9.86, 5.62, 32.89], [-7.97, 1.38, 32.44], [-9.86, 7.78, 32.2], [-8.02, 5.56, 31.43], [-9.85, 3.8, 31.17], [-8.03, 7.85, 30.65], [-9.87, 1.37, 30.85], [-8.01, 2.37, 30.14], [-9.86, 6.21, 30.27], [-8.1, 4.5, 29.4], [-10.01, 0.33, 28.81], [-7.97, 1.23, 28.11], [-9.89, 2.79, 28.8], [-8.32, 6.89, 28.46], [-9.84, 5.04, 28.1]], "largest_force_eV_per_A": 0.067}, "run_times": ["structure search with the learned potential PET-MAD and D3 (248 atoms): 727 s on 16 vCPUs (AMD EPYC).", "r²SCAN+rVV10 potentials and edges of a bulk crystal in our DFT code (10 atoms): 6 s on 16 vCPUs (AMD EPYC).", "HSE06 band edges of a bulk crystal in our DFT code (10 atoms): 25 s on 16 vCPUs (Intel Xeon).", "r²SCAN+rVV10 relaxation of a slab in our DFT code, 7 runs (108 to 248 atoms): 68 to 1,576 s each on 16 vCPUs (AMD EPYC, Intel Xeon).", "r²SCAN+rVV10 single point of a slab in our DFT code, 3 runs (248 atoms): 735 to 1,188 s each on 60 vCPUs (AMD EPYC).", "r²SCAN+rVV10 single point of a slab in our DFT code, 4 runs (108 to 140 atoms): 126 to 180 s each on 16 vCPUs (AMD EPYC)."]}